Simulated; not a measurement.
{"formula": "Ca5Nb4O15", "space_group": "P-3m1", "property": "Bader charges", "method": {"name": "r²SCAN, with Bader's analysis of the density", "program": "our DFT code", "known_error": "In our tests on over 100 crystals, our DFT code's and VASP's mean charges of an element differed by 0.01 e in the median, and by about 0.3 e at most, in perchlorates, where our DFT code's match a calculation with all the electrons."}, "notes": ["Sites are numbered by element in the order of the structure's list, and are given only where an element's atoms differ by 0.05 e or more.", "A Bader charge is not an oxidation state: in a salt it's usually smaller, and in an alloy it also counts how the atoms share the space.", "Our own script averages the atoms' charges, and gives any maximum of the density on a bond between two like atoms of a non-metal or metalloid to those atoms.", "The remaining notes are on the crystal's structure and ground state.", "In a wide-gap oxide of Ti, V, Nb, Ta, Mo or W, the gap in r²SCAN is typically 0 to 15% below the measured edge of absorption, by our tests."], "structure": {"cell": {"a": 5.576, "c": 11.302}, "sites": [["Ca", "1a", 0, 0, 0], ["Ca", "2d", "1/3", "2/3", 0.2349], ["Ca", "2d", "1/3", "2/3", 0.549], ["Nb", "2c", 0, 0, 0.3218], ["Nb", "2d", "1/3", "2/3", 0.894], ["O", "3e", 0.5, 0, 0], ["O", "6i", 0.1629, 0.8371, 0.8048], ["O", "6i", 0.1727, 0.8273, 0.3948]], "relaxed_in": "r²SCAN", "starting_structure": "a guess, made by putting other elements into another crystal's structure, and relaxing or resizing it with learned potentials"}, "values": {"mean_charges_e": {"Ca": 1.65, "Nb": 2.85, "O": -1.31}, "charges_of_unlike_sites_e": {"Nb1": 2.83, "Nb2": 2.88, "O1": -1.34, "O2": -1.33, "O3": -1.28}, "mean_basin_volumes_Å3": {"Ca": 12.7, "Nb": 8.8, "O": 13.7}}, "ground_state": {"method": "r²SCAN", "program": "our DFT code", "energy_above_hull_meV_per_atom": 94, "magnetic_order": "none"}, "run_times": {"this_property": ["Our DFT code, r²SCAN single point with Bader charges (24 atoms, 196 k-points): 10 s on 16 vCPUs (AMD EPYC)."]}}